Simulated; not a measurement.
{"formula": "La2SiO4Te", "space_group": "Pbcm", "property": "lattice thermal conductivity", "of": {"temperature_K": 600}, "method": {"name": "the phonons' Boltzmann equation with three-phonon, four-phonon and isotope scattering, and wave-like tunnelling between branches, on forces from r²SCAN", "program": "The DFT code, phono3py 4.13 and FourPhonon 1.3, with our own scripts for the force constants", "known_error": "In our test of r²SCAN near 300 K on 44 crystals that are bonded in three dimensions, it lay typically 13% above single crystals' measured values and 50% above polycrystals', and one in ten was off by a factor of 2."}, "notes": ["The crystal is taken as perfectly ordered, and any mixing of its elements on one kind of site, as in a solid solution, would usually lower the conductivity, and greatly if their masses differ widely.", "The conductivity is a mean over directions, for the perfect lattice as it is at 0 K, whether or not that survives to this temperature.", "The force constants were fitted to the forces in 46 randomly displaced supercells, with Born charges found by perturbation theory with r²SCAN.", "The strongest bonds set the cubic forces' share, which says little of a loosely held atom.", "The carriers' medians are weighted by the heat that each mode carries, and that of the free path needn't be the product of the other two. These medians follow whichever modes still carry the heat, so more scattering can raise them.", "Branches are counted from the lowest at each wavevector.", "The phonons' mesh has 147 wavevectors, and a listed mode's share of the heat is that of all its equivalent wavevectors together. The modes nearest Γ also stand for the longer waves that the mesh misses, so their shares, and those of the lowest frequencies, depend on the mesh.", "Tunnelling between branches is in the conductivity, and is left out of the shares of the heat and of the medians.", "An element's sites are numbered in the order in which the structure lists them.", "Wavevectors q are in the reciprocal axes of the conventional cell.", "The values leave out spin–orbit coupling.", "The remaining notes are on the crystal's structure and ground state.", "The gap in r²SCAN is typically 20 to 30% too narrow, by our tests."], "values": {"conductivity_W_per_m_K": 1.4, "conductivity_by_axis_W_per_m_K": {"a": 1.5, "b": 1.6, "c": 1.2}, "isotopically_pure_conductivity_W_per_m_K": 1.4, "conductivity_in_100_nm_grains_W_per_m_K": 1.3, "conductivity_by_axis_within_one_100_nm_grain_W_per_m_K": {"a": 1.3, "b": 1.4, "c": 1.1}, "frequency_below_which_heat_is_carried_in_100_nm_grains_cm-1": {"50%": 63, "90%": 282}, "percent_of_heat_by_the_lowest_three_branches_in_100_nm_grains": 45, "lattice_thermal_diffusivity_mm2_per_s": 0.62, "isochoric_heat_capacity_MJ_per_m3_K": 2.26, "heat_carriers": {"median_free_path_nm": 5.1, "median_speed_km_per_s": 2.0, "median_lifetime_ps": 3.2, "percent_of_heat_capacity_that_carries_half_the_heat": 1.5}, "frequency_below_which_heat_is_carried_cm-1": {"50%": 57, "90%": 258}, "percent_of_heat_by_frequency_cm-1": {"0 to 50": 40, "50 to 100": 32, "100 to 150": 9, "150 to 200": 5, "200 to 250": 2, "250 to 300": 2, "300 to 350": 1, "350 to 400": 0, "400 to 450": 2, "over 450": 4}, "percent_of_heat_by_branch": {"1": 18, "2": 18, "3": 14, "4": 5, "5": 2, "6": 3, "7 to 96": 39}, "modes_that_carry_the_most_heat": [{"branch": 3, "at": "q = (1/7, 0, 0)", "equivalent_wavevectors": 2, "frequency_cm-1": 42, "speed_km_per_s": 5.3, "lifetime_ps": 10, "percent_of_heat": 4.7}, {"branch": 3, "at": "q = (1/7, 1/7, 0)", "equivalent_wavevectors": 4, "frequency_cm-1": 51, "speed_km_per_s": 4.5, "lifetime_ps": 5.9, "percent_of_heat": 3.3}, {"branch": 3, "at": "q = (0, 1/7, 0)", "equivalent_wavevectors": 2, "frequency_cm-1": 31, "speed_km_per_s": 4.6, "lifetime_ps": 10, "percent_of_heat": 2.8}, {"branch": 1, "at": "q = (0, 1/7, 0)", "equivalent_wavevectors": 2, "frequency_cm-1": 17, "speed_km_per_s": 2.6, "lifetime_ps": 24, "percent_of_heat": 2.2}, {"branch": 1, "at": "q = (1/7, 0, 0)", "equivalent_wavevectors": 2, "frequency_cm-1": 19, "speed_km_per_s": 2.6, "lifetime_ps": 18, "percent_of_heat": 1.9}, {"branch": 1, "at": "q = (0, 1/7, 1/3)", "equivalent_wavevectors": 4, "frequency_cm-1": 31, "speed_km_per_s": 2.6, "lifetime_ps": 7.8, "percent_of_heat": 1.8}, {"branch": 2, "at": "q = (1/7, 1/7, 0)", "equivalent_wavevectors": 4, "frequency_cm-1": 27, "speed_km_per_s": 2.6, "lifetime_ps": 9.6, "percent_of_heat": 1.8}, {"branch": 2, "at": "q = (0, 0, 1/3)", "equivalent_wavevectors": 2, "frequency_cm-1": 27, "speed_km_per_s": 2.5, "lifetime_ps": 12, "percent_of_heat": 1.8}], "heat_capacity_weighted_anharmonic_linewidth_percent_of_frequency": 3.4, "cubic_forces_at_classical_thermal_displacements_percent_of_harmonic": 21, "four_phonon_percent_of_heat_carrying_phonons_scattering": 14, "tunnelling_percent_of_conductivity": 23}, "structure": {"cell": {"a": 6.433, "b": 7.373, "c": 11.386}, "sites": [["La", "4c", 0.1114, 0.25, 0], ["La", "4d", 0.3895, 0.5423, 0.25], ["Si", "4c", 0.6131, 0.25, 0], ["O", "8e", 0.2351, 0.5814, 0.0358], ["O", "8e", 0.4547, 0.2273, 0.613], ["Te", "4d", 0.0986, 0.932, 0.25]], "relaxed_in": "r²SCAN", "starting_structure": "a guess, made by putting other elements into another crystal's structure, and relaxing or resizing it with learned potentials"}, "ground_state": {"method": "r²SCAN", "program": "dft", "energy_above_hull_meV_per_atom": 0, "magnetic_order": "none"}, "notes_on_the_results": {"notes": ["The conductivity would be 15% higher without four-phonon scattering, and unchanged in the relaxation-time approximation.", "Our own correction for the longest sound waves, which phono3py's mesh samples poorly, gives 10% of the conductivity.", "The grains' walls are taken to scatter every phonon. The conductivity in grains includes 0.32 W/(m K) of tunnelling, which was calculated again with the walls' scattering added to the modes' widths. The values by axis within one grain include tunnelling.", "Tunnelling isn't calculated again for the mean values without four-phonon scattering and with one isotope of each element, but is held at 0.32 W/(m K).", "By the fitted force constants, the lowest optical mode at Γ is 48 cm⁻¹, moving the atoms mostly along b, with 87% of its kinetic energy on La (87% on La1); and the lowest mode of the waves that double the cell, at q = (0, 0, 1/2), is 39 cm⁻¹, moving the atoms mostly along b, with 53% of its kinetic energy on La (34% on La1 and 20% on La2) and 34% on Te. Under 40 cm⁻¹ the fit can be off by tens of cm⁻¹, and can hide a weak instability. A mode can be low because its atoms are heavy, so these shares needn't show which atom is held most loosely.", "A separate calculation of its harmonic spectrum, by frozen waves, found no imaginary mode at its own wavevectors."]}, "run_times": {"this_property": ["Drawing of randomly displaced supercells: 3 s on 4 vCPUs (AMD EPYC).", "r²SCAN single point, 50 runs: from 10 s (96 atoms, 2 k-points) to 74 s (160 atoms, 6 k-points) on 16 vCPUs, summing to 26 min.", "r²SCAN DFPT permittivity and Born charges with their ground state (32 atoms, 36 k-points, further k-points of its own for the field's response): 43 s on 16 vCPUs (AMD EPYC).", "phono3py and FourPhonon, phonon Boltzmann transport with three-phonon scattering and randomly sampled four-phonon processes, after a fit of force constants to given forces (32 atoms, 147 three-phonon q-points): 7.4 min on 16 vCPUs (AMD EPYC).", "Together these used 9.1 vCPU-hours."]}}